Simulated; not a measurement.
{"formula": "GaVSe3", "space_group": "Pnma", "property": "effective masses", "method": {"name": "r²SCAN without spin–orbit coupling or phonons, as the bare bands' conductivity masses, averaged over each edge's carriers at 300 K", "program": "The DFT code and BoltzTraP2 26.3.1", "known_error": "Our tests don't cover masses that fail their checks, or that are from a gap under 0.1 eV."}, "notes": ["Carrier masses, by BoltzTraP2 on the DFT code's bands in r²SCAN without spin–orbit coupling, whose gap is 0.06 eV. They are averaged over the carriers in all of a band edge's valleys at 300 K, with one relaxation time. Below, k is in the reciprocal axes of the conventional cell. The figures in these notes are only a guide, and aren't given as values.", "The remaining notes are on the crystal's structure and ground state.", "r²SCAN can choose the wrong magnetic order, or give one to a crystal that really has none."], "caution": "Some of these results are doubtful; see the notes after them.", "values": {"electron_mass_mₑ": null, "hole_mass_mₑ": null}, "structure": {"cell": {"a": 10.257, "b": 3.702, "c": 12.777}, "sites": [["Ga", "4c", 0.2307, 0.25, 0.2044], ["V", "4c", 0.4021, 0.25, 0.8866], ["Se", "4c", 0.2699, 0.25, 0.3896], ["Se", "4c", 0.4144, 0.25, 0.6792], ["Se", "4c", 0.4207, 0.25, 0.0922]], "relaxed_in": "r²SCAN", "starting_structure": "a guess, made by putting other elements into another crystal's structure, and relaxing or resizing it with learned potentials"}, "ground_state": {"method": "r²SCAN", "program": "dft", "energy_above_hull_meV_per_atom": 18, "magnetic_order": "antiferromagnetic", "kind_of_order_is_decided_in_this_method": false}, "notes_on_the_results": {"notes": ["Electrons, whose edge lies at the zone-boundary point k = (0, 0, 0.5): 0.21 mₑ along b, 3.27 along a and 12.9 along c, with a harmonic mean of 0.58. Their density-of-states mass, with all bands and valleys, is 1.31 mₑ. At the edge's own wavevector, the next band of its spin lies 0.20 eV higher. Among the states within 0.1 eV of the edge, that vertical distance falls to about 0.05 eV.", "Holes, whose edge lies at the zone-boundary point k = (0, 0, 0.5): 0.32 mₑ along b, 1.78 along c and 2.62 along a, with a harmonic mean of 0.74. Their density-of-states mass, with all bands and valleys, is 1.79 mₑ. At the edge's own wavevector, the next band of its spin lies 0.12 eV lower. Among the states within 0.1 eV of the edge, that vertical distance falls to zero.", "With a gap under 0.1 eV the masses are unsure, since a slight error in the levels could close it, or change a light mass greatly.", "The remaining notes are on the crystal's structure and ground state.", "The magnetic order is undecided, since the lowest states are too close to rank with confidence.", "Calculated moments can open a gap as narrow as this crystal's in one that is really a metal, as r²SCAN's do in TaSe₂, though a real gap may also be wider."]}, "run_times": {"this_property": ["r²SCAN single point with band energies, 6 runs (20 atoms, 180 k-points, spin-polarised): from 81 s (bands at 40 k-points) to 2.5 min (bands at 320 k-points) on 16 vCPUs (AMD EPYC), summing to 12 min.", "BoltzTraP2, band interpolation and Boltzmann transport (20 atoms, 16 bands, 688 irreducible k-points): 33 s on 4 vCPUs (AMD EPYC).", "Together these used 3.2 vCPU-hours."]}}